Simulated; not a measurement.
{"formula": "CaZnP14", "space_group": "Pnma", "property": "band gap", "method": {"name": "HSE06, without phonons or spin–orbit coupling, but for the values that name the coupling", "program": "dft", "known_error": "In our tests on 150 semiconductors to which it gave 1 to 4 eV, HSE06 missed the measured gap by 0.3 eV on average, and was up to about 1 eV too narrow in ionic ones."}, "notes": ["Whether the gap is direct is left open, since the calculated cell is nearly 3 copies of a smaller one, whose bands it folds together."], "structure": {"cell": {"a": 12.753, "b": 9.818, "c": 10.457}, "sites": [["Ca", "4c", 0.1836, 0.25, 0.0527], ["Zn", "4c", 0.3204, 0.25, 0.4922], ["P", "4c", 0.0533, 0.25, 0.7227], ["P", "4c", 0.1813, 0.25, 0.3392], ["P", "4c", 0.4095, 0.25, 0.9003], ["P", "4c", 0.4726, 0.25, 0.3521], ["P", "8d", 0.0223, 0.0788, 0.8534], ["P", "8d", 0.062, 0.5847, 0.7161], ["P", "8d", 0.0835, 0.0825, 0.4135], ["P", "8d", 0.1478, 0.5533, 0.1236], ["P", "8d", 0.1833, 0.5786, 0.3276]], "relaxed_in": "r²SCAN", "starting_structure": "a guess, made by putting other elements into another crystal's structure, and relaxing or resizing it with learned potentials"}, "values": {"band_gap_eV": 1.9, "gap_type": null, "least_direct_gap_eV": null, "band_gap_with_spin_orbit_eV": 1.89}, "ground_state": {"method": "r²SCAN", "program": "dft", "energy_above_hull_meV_per_atom": 4, "band_gap_eV": 1.45, "magnetic_order": "none"}, "notes_on_the_results": {"notes": ["The gap with spin–orbit coupling is HSE06's, less the 0.01 eV that the coupling takes from the gap in r²SCAN on this structure."]}, "run_times": {"this_property": ["HSE06 single point with band energies (64 atoms, 4 k-points, bands at 8 k-points): 56 s on 32 vCPUs (AMD EPYC).", "r²SCAN+SOC single point with band energies (64 atoms, 8 k-points, with a search for the band edges over many further k-points): 66 s on 16 vCPUs (AMD EPYC).", "Together these used 47 vCPU-minutes.", "Of these, the runs added for a study of the band edges with spin–orbit coupling (methods run: r²SCAN+SOC) used 18 vCPU-minutes.", "A calculation may also rest on runs that weren't added for it."]}}